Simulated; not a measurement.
{"reaction": "Ru(acac)2(CO) + HCl → RuH(acac)2Cl(CO)", "what": "Oxidative addition in the gas: the metal inserts into the Cl–H bond of HCl.", "abbreviations": {"acac": "acetylacetonate, C5H7O2"}, "about": "One reaction of two uncharged molecules in the gas. The first is a precursor for atomic layer or chemical vapour deposition, a fragment of one or the product of its earlier exchanges, and the other a co-reactant, etchant, by-product or radical that it may meet. Such reactions run where doses overlap, and are only analogues of those on a surface. The reaction was listed by rule, so the same pair may react faster in another way, and its molecules may never have been made. Each is taken as a monomer, though some, such as BH3 and many of Al's, dimerise. Formulas show which atoms are joined, and no multiple bonds.", "method": {"program": "PySCF 2.15.1, in Gaussian basis sets with density fitting. Elements beyond Kr have scalar-relativistic core potentials, and lighter ones no relativity.", "search": "The learned potential OrbMol-v2 searched each molecule's shapes, conformers and spins. It sought the path from random guesses with the bonds half made, and by drawing the free molecules together, and followed each saddle down on both sides. Isomers of one complex are taken to interconvert freely.", "structures": "The lowest few forms of each molecule and the lowest path's saddles were relaxed in ωB97X-D3(BJ), in def2-TZVP with def2-SVP on C and H. So were that path's intermediates, and the reactants' complex and the deepest one where the potential binds them by over 34 kJ/mol, in one whole spin. That functional also gave the harmonic vibrations (by finite differences), the dipoles, the Mayer bond orders and the Hirshfeld charges, whose free atoms are spherical, spin-restricted Hartree–Fock ones.", "energies": "Single points on those structures in def2-TZVPD, with no counterpoise correction. ωB97M-V is the main method, and each molecule has the spin that is lowest in it. Open shells are unrestricted, and so is a singlet saddle, pair's complex or molecule with a partly filled d shell, where ωB97X-D3(BJ) finds that lower. Those states were tested for stability only in that functional, from which the others start. The d⁰ molecules of Cr, Ru and Os were tested too, unless a doubt says otherwise, but are taken as open shells only where all four functionals prefer that by 8 kJ/mol or more, since exact exchange favours it. Other singlet molecules are restricted and untested. r²SCAN has no exact exchange, and usually puts barriers too low. Spin–orbit coupling is left out, but for the levels of free O, OH and halogen atoms, which are from separate first-order PBE0 runs in our DFT code.", "thermal_terms": "Ideal gases at 1 bar, of rigid rotors with unscaled harmonic vibrations, each in one conformer. The entropy of modes under about 100 cm⁻¹ is damped by Grimme's formula. All the methods share these terms.", "rates": "Transition-state theory from the free reactants over each saddle, with Eckart's tunnelling. That is in series with their meeting, as hard spheres 5 Å across, and with the products' parting, by detailed balance with such a meeting (or for a single product, with its falling apart at kT/h). They're forward rates, in the limit of high pressure, with any complex in a steady state. An error of 10 kJ/mol changes one eightfold at 300 °C. The shared entropies' error can be tenfold too, and isn't in the spread."}, "known_errors": ["Against measurements on small molecules, ωB97M-V missed three of our five marks. Its reaction enthalpies are off by 7 kJ/mol on average (8%) in 27 cases with no transition metal, which passed, and by 20 (24%) in 14 with one, which missed. Its 16 rates of abstraction are off threefold on average, which passed. Its 12 other rates are off twentyfold, and their changes between like cases by 106%, which missed. The worst are its only two of transition metals: Ti(NMe2)4 with NH3 is ten million times too slow, for no known reason, and Fe(CO)4 with H2, which changes spin, 20,000 times too fast. Its 20 activation energies are off by 7 kJ/mol (42%), which missed. In that order CCSD(T), which lacks that Ti case, is off by 6%, 16%, elevenfold, eightfold and 21%. Four more cases have no calculated rate. Nearly all the rates are of silanes and germanes, and none is of Mo, W, Ru, Rh or Ir, nor of an exchange between centres, a silylation, an addition to an oxo or a transfer of O.", "In 47 random cases with a rate, most of them small, a separate search from other random starts gave one over ten times higher in 1 (2%), by 300,000 times, and over ten times lower in 2.", "DFT refines only the potential's lowest saddle for a stage, unless that fails. "], "molecules": {"Ru(acac)2(CO)": {"spin": "singlet", "charges_e": ["Ru +0.49"], "dipole_D": 1.75, "symmetry_number": 2}, "HCl": {"spin": "singlet", "reacting_bonds": ["Cl–H 1.28 Å, order 0.99"], "charges_e": ["Cl -0.13"], "dipole_D": 1.26, "symmetry_number": 1}, "RuH(acac)2Cl(CO)": {"spin": "singlet", "reacting_bonds": ["Ru–Cl 2.35 Å, order 0.94", "Ru–H 1.58 Å, order 0.68"], "charges_e": ["Ru +0.51"], "dipole_D": 5.77, "symmetry_number": 1}}, "the_parted_bond_in_the_product": "Cl–H 3.48 Å, order 0.00", "reaction_enthalpy_at_298_K_kJ_mol": {"ωB97M-V": 35.0, "PW6B95-D3(BJ)": 40.3, "PBE0-D3(BJ)": 30.9, "r²SCAN-D4": 2.2, "range": "38.1 kJ/mol, 141% of their mean size", "signs": "agree"}, "of_which_zero_point_kJ_mol": 9.4, "reaction_entropy_at_298_K_J_mol_K": -144.5, "ωB97M-V_reaction_free_energy_at_1_bar_kJ_mol": {"100 °C": 89.2, "200 °C": 103.9, "300 °C": 118.6, "400 °C": 133.1}, "paths": [{"whole_spin": "singlet", "tries": 184, "path": "The lowest found. A lower one may exist.", "stages": [{"saddle_between": "the reactants' complex and the product, by descents on the potential, whose saddle is like this one", "imaginary_mode_cm-1": "214i", "enthalpy_over_the_free_reactants_at_298_K_kJ_mol": {"ωB97M-V": 52.2, "PW6B95-D3(BJ)": 54.8, "PBE0-D3(BJ)": 45.8, "r²SCAN-D4": 17.7, "range": "37.1 kJ/mol, 87% of their mean size", "signs": "agree"}, "of_which_zero_point_kJ_mol": 6.5, "entropy_at_298_K_J_mol_K": -151.3, "parting": ["Cl–H 2.86 Å, order 0.00"], "forming": ["Ru–Cl 2.34 Å, order 1.00", "Ru–H 1.62 Å, order 0.59"], "other_bonds_between_the_two": ["C–H 1.40 Å, order 0.34"], "charge_on_the_first_reactants_atoms_e": 0.29, "structure_Å": "Ru 0.00 0.00 0.00; C 3.42 -2.22 -1.42; H 2.96 -2.48 -2.39; H 3.98 -3.08 -1.04; H 4.10 -1.37 -1.60; C 2.32 -1.79 -0.48; O 1.73 -0.72 -0.82; C 2.05 -2.55 0.67; H 2.63 -3.46 0.83; C 1.14 -2.16 1.66; C 0.99 -2.97 2.92; H 1.09 -2.30 3.79; H 1.73 -3.78 2.99; H -0.03 -3.39 2.94; O 0.40 -1.12 1.60; C -2.88 1.29 2.89; H -3.72 1.50 2.21; H -2.86 2.03 3.70; H -3.06 0.29 3.32; C -1.59 1.25 2.11; O -1.63 0.44 1.12; C -0.52 2.06 2.50; H -0.69 2.71 3.37; C 0.75 2.13 1.90; C 1.79 3.07 2.47; H 1.41 3.65 3.32; H 2.11 3.76 1.68; H 2.67 2.49 2.78; O 1.15 1.45 0.91; C 0.04 0.80 -1.67; O 0.18 1.20 -2.73; Cl -1.17 -1.80 -0.93; H -0.98 1.05 -0.75"}], "lowest_complexes_found": [{"what": "the reactants' complex", "enthalpy_over_the_free_reactants_at_298_K_kJ_mol": {"ωB97M-V": -46.0, "PW6B95-D3(BJ)": -33.7, "PBE0-D3(BJ)": -32.9, "r²SCAN-D4": -43.7, "range": "13.1 kJ/mol, 34% of their mean size", "signs": "agree"}, "entropy_at_298_K_J_mol_K": -128.6, "parting": ["Cl–H 1.29 Å, order 0.93"], "forming": ["Ru–Cl 2.46 Å, order 0.46", "Ru–H 2.77 Å, order 0.00"], "charge_on_the_first_reactants_atoms_e": -0.18}]}], "rates": {"°C": [100, 200, 300, 400], "log10_rate_constant_cm3_per_molecule_and_s": {"ωB97M-V": [-21.6, -19.9, -18.7, -17.9], "PW6B95-D3(BJ)": [-22.0, -20.2, -19.0, -18.1], "PBE0-D3(BJ)": [-20.7, -19.2, -18.1, -17.4], "r²SCAN-D4": [-16.8, -16.1, -15.6, -15.2], "range": [5.2, 4.1, 3.4, 2.9]}, "ωB97M-V_log10_chance_per_collision": [-12.2, -10.5, -9.4, -8.6], "ωB97M-V_limited_at_300_°C_by": "a saddle", "ωB97M-V_tunnelling_factor_at_the_highest_saddle": [1.0, 1.0, 1.0, 1.0]}, "doubts": ["A single product has to lose its energy in collisions, so at a reactor's low pressure the rate can be far lower, or the product may fall apart in another way.", "Some of these results are doubtful; see the notes after them."], "notes_on_the_results": {"doubts": ["In ωB97X-D3(BJ) RuH(acac)2Cl(CO) has a singlet form at least 79 kJ/mol lower, in which a new Cl–H bond has formed and a ligand has left the Ru, so it may not last."]}, "run_times": ["search over shapes, conformers and spins, with the learned potential OrbMol-v2, 2 runs (31 to 33 atoms): 160 to 173 s each on 16 vCPUs (AMD EPYC, Intel Xeon).", "ωB97X-D3(BJ) relaxations and vibrations, and single points in four functionals, in PySCF (31 atoms): 7,491 s on 16 vCPUs (Intel Xeon).", "search over shapes, conformers and spins, with the learned potential OrbMol-v2 (2 atoms): 10 s on 4 vCPUs (AMD EPYC).", "ωB97X-D3(BJ) relaxations and vibrations, and single points in four functionals, in PySCF (2 atoms): 8 s on 4 vCPUs (AMD EPYC).", "ωB97X-D3(BJ) relaxations and vibrations, and single points in four functionals, in PySCF (33 atoms): 8,846 s on 32 vCPUs (AMD EPYC).", "search for a reaction's path, with the learned potential OrbMol-v2, 2 runs (33 atoms): 1,326 to 1,629 s each on 16 vCPUs (AMD EPYC).", "ωB97X-D3(BJ) saddle search and vibrations, and single points in four functionals, in PySCF (33 atoms): 4,769 s on 32 vCPUs (AMD EPYC).", "ωB97X-D3(BJ) relaxation of a complex, its vibrations, and single points in four functionals, in PySCF (33 atoms): 7,478 s on 32 vCPUs (Intel Xeon)."]}